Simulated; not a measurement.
{"series": "Single impacts of Xe on bare Pt(111), at 45° from the normal, aimed at point 9 of an evenly scattered sequence", "what_changes": "the impact's energy", "about": "These values are gathered from the members' own records, and the series may have further members that aren't given here. A pair of members is compared in the methods that have both. The methods disagree on it if two put it in opposite orders, each by more than any stated margin, and it's otherwise too close to tell if one is within that margin. Signs are counted likewise. A percentage is null where the mean size is within the margin. Agreement between methods doesn't show that they're right.", "quantities": [{"quantity": "the share of its energy that the projectile takes away, in %", "methods_and_checks": ["Each value is from one trajectory of a neutral atom into a slab at rest, by Born–Oppenheimer dynamics in VASP in the functional that is named. In r²SCAN this method passed our check against measured scattering and trapping of noble gases on Pt and W, which doesn't test damage or sputtering. The periodic cells are small, which can change what leaves and the damage. Such cells were tested against much larger ones with Ar, on a learned potential. Where either cell lost an atom off its top, both lost as many in about 70%. The counts of broken bonds differed by 28% of their mean. Bonds are judged by distance."], "members": [{"member": "4 eV", "note": "In r²SCAN: The Xe is reflected, and keeps 2.51 eV (62.7% of its energy). Nothing else leaves within 527 fs. No bond is left broken or new.", "r²SCAN": 62.7}, {"member": "6.8 eV", "note": "In r²SCAN: The Xe is reflected, and keeps 4.01 eV (58.9% of its energy). Nothing else leaves within 430 fs. No bond is left broken or new.", "r²SCAN": 58.9}, {"member": "14.3 eV", "note": "In r²SCAN: The Xe is reflected, and keeps 6.97 eV (48.7% of its energy). Nothing else leaves within 323 fs. No bond is left broken or new.", "r²SCAN": 48.7}]}, {"quantity": "the projectile's greatest depth beneath the host's highest atom, in Å", "methods_and_checks": ["Each value is from one trajectory of a neutral atom into a slab at rest, by Born–Oppenheimer dynamics in VASP in the functional that is named. In r²SCAN this method passed our check against measured scattering and trapping of noble gases on Pt and W, which doesn't test damage or sputtering."], "members": [{"member": "4 eV", "r²SCAN": -2.02}, {"member": "6.8 eV", "r²SCAN": -1.83}, {"member": "14.3 eV", "r²SCAN": -1.54}]}, {"quantity": "the greatest kinetic energy of any of the slab's atoms, in eV", "methods_and_checks": ["Each value is from one trajectory of a neutral atom into a slab at rest, by Born–Oppenheimer dynamics in VASP in the functional that is named. In r²SCAN this method passed our check against measured scattering and trapping of noble gases on Pt and W, which doesn't test damage or sputtering."], "members": [{"member": "4 eV", "r²SCAN": 0.37}, {"member": "6.8 eV", "r²SCAN": 0.72}, {"member": "14.3 eV", "r²SCAN": 2.81}]}, {"quantity": "the potential energy at the step with the greatest force on the projectile, in eV", "methods_and_checks": ["Single points in VASP on structures from one r²SCAN trajectory for each member, counted from the slab at rest and the projectile far away. All the methods share those structures, and what an impact leaves is partly chance, so their agreement doesn't make a jump between members a trend. No such energy has been checked against a measurement."], "members": [{"member": "4 eV", "r²SCAN": 1.42, "r²SCAN+rVV10": 1.1, "PBEsol": 0.96, "RPBE": 2.14}, {"member": "6.8 eV", "r²SCAN": 2.1, "r²SCAN+rVV10": 1.78, "PBEsol": 1.57, "RPBE": 2.86}, {"member": "14.3 eV", "r²SCAN": 4.85, "r²SCAN+rVV10": 4.44, "PBEsol": 4.04, "RPBE": 5.98}], "agreement": {"margin": 0.2, "all methods": {"on_each_member's_sign": {"agree": 3, "disagree": 0}, "on_each_pair's_order": {"agree": 3, "disagree": 0}}, "r²SCAN+rVV10 against r²SCAN": {"on_each_member's_sign": {"agree": 3, "disagree": 0}, "on_each_pair's_order": {"agree": 3, "disagree": 0}, "mean_difference": -0.35, "mean_absolute_difference_as_percent_of_the_mean_size": 12.5, "mean_absolute_difference_in_changes_between_members_as_percent_of_their_mean_size": 2.6}, "PBEsol against r²SCAN": {"on_each_member's_sign": {"agree": 3, "disagree": 0}, "on_each_pair's_order": {"agree": 3, "disagree": 0}, "mean_difference": -0.6, "mean_absolute_difference_as_percent_of_the_mean_size": 21.5, "mean_absolute_difference_in_changes_between_members_as_percent_of_their_mean_size": 10.2}, "RPBE against r²SCAN": {"on_each_member's_sign": {"agree": 3, "disagree": 0}, "on_each_pair's_order": {"agree": 3, "disagree": 0}, "mean_difference": 0.87, "mean_absolute_difference_as_percent_of_the_mean_size": 31.2, "mean_absolute_difference_in_changes_between_members_as_percent_of_their_mean_size": 12.0}}}]}